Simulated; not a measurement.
{"formula": "Cs2EuH4", "space_group": "I4/mmm", "property": "effective masses", "method": {"name": "r²SCAN+rVV10 without spin–orbit coupling or phonons, as the bare bands' conductivity masses, averaged over each edge's carriers at 300 K", "program": "The DFT code and BoltzTraP2 26.3.1", "known_error": "We have no test on magnets or on bands as narrow as its holes', whose masses depend strongly on the functional, and whose real carriers often hop as small polarons."}, "notes": ["A carrier's mass is the harmonic mean over directions.", "The distance to the next band is the least at one k-point, among the states within 0.1 eV of the edge.", "Spin–orbit coupling on its heavy atoms can change the masses markedly.", "The moments are held in their order, which a real crystal may have lost at 300 K. Another order, even of nearly the same energy, can halve or double a heavy mass.", "Values are capped at 50 mₑ. A heavier mass is only rough, and the interpolation's noise can make it far too light.", "r²SCAN+rVV10 puts europium's filled 4f states too high, so the holes here may be theirs where a real crystal's aren't.", "The remaining notes are on the crystal's structure and ground state.", "r²SCAN can make the volume of a compound of divalent Eu 5% too small.", "r²SCAN puts europium's filled 4f states too high, so the real gap may be much wider than r²SCAN's.", "r²SCAN+rVV10 can choose the wrong magnetic order, or give one to a crystal that really has none."], "caution": "Some of these results are doubtful; see the notes after them.", "structure": {"cell": {"a": 4.71, "c": 15.586}, "sites": [["Cs", "4e", 0, 0, 0.3512], ["Eu", "2a", 0, 0, 0], ["H", "4c", 0, 0.5, 0], ["H", "4e", 0, 0, 0.1549]], "relaxed_in": "r²SCAN+rVV10", "starting_structure": "a guess, made by putting other elements into another crystal's structure, and relaxing or resizing it with learned potentials"}, "values": {"electron_mass_mₑ": 0.7, "electron_masses_by_direction_mₑ": {"in the ab plane": 0.47, "along c": "over 50"}, "electron_density_of_states_mass_mₑ": 2.6, "effective_density_of_conduction_states_at_300_K_per_cm3": 1.1e+20, "distance_to_the_next_conduction_band_of_its_spin_eV": 0.0, "hole_mass_mₑ": "over 50", "hole_masses_by_direction_mₑ": {"in the ab plane": "over 50", "along c": "over 50"}, "hole_density_of_states_mass_mₑ": 33, "effective_density_of_valence_states_at_300_K_per_cm3": 4.8e+21, "distance_to_the_next_valence_band_of_its_spin_eV": 0.0}, "ground_state": {"method": "r²SCAN+rVV10", "program": "dft", "energy_above_hull_meV_per_atom": 56, "magnetic_order": "antiferromagnetic"}, "notes_on_the_results": {"notes": ["Electrons: 0.47 mₑ in the ab plane and 87 along c, with a harmonic mean of 0.70. Their density-of-states mass, with all bands and valleys, is 2.63 mₑ. Two bands of one spin meet at the edge, to within 5 meV.", "Holes: 100 mₑ in the ab plane and 440 along c, with a harmonic mean of 140. Their density-of-states mass, with all bands and valleys, is 33.1 mₑ. At the edge's own wavevector, the next band of its spin lies 0.06 eV lower. Among the states within 0.1 eV of the edge, that vertical distance falls to zero.", "The gap of these bands, 0.32 eV, is well under HSE06's, 2.06, so their edges may be other states than the real ones, or have other shapes.", "The magnetic cell is twice as large as the crystal's primitive cell. That folds the bands, so the next band can be the same one, brought from another wavevector."]}, "run_times": {"this_property": ["r²SCAN+rVV10 single point with band energies, 6 runs (14 atoms, 128 k-points, spin-polarised): from 11 s (bands at 221 k-points) to 44 s (bands at 320 k-points) on 16 vCPUs, summing to 2.5 min.", "BoltzTraP2, band interpolation and Boltzmann transport (14 atoms, 18 bands, 642 irreducible k-points): 18 s on 4 vCPUs (AMD EPYC).", "Together these used 41 vCPU-minutes."]}}